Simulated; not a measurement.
{"formula": "Sc6MoAs2", "space_group": "P-62m", "property": "plasma frequency and Fermi velocity", "method": {"name": "r²SCAN", "program": "The DFT code and BoltzTraP2 26.3.1", "known_error": "In our tests on 28 metals, its plasma frequencies missed the measured ones by 13% in the median and were mostly too high, most of all in the magnets Fe and FeSn, at 1.7 and 2.6 times the measured."}, "notes": ["BoltzTraP2 interpolated the bands from 252 irreducible k-points. The sums over the Fermi surface are at 300 K, without spin–orbit coupling. The plasma frequency is Drude's, unscreened. All electrons are taken to have one mean free path λ, which isn't calculated. Correlations that make electrons heavier are left out."], "structure": {"cell": {"a": 7.31, "c": 4.016}, "sites": [["Sc", "3f", 0.4089, 0, 0], ["Sc", "3g", 0.7536, 0, 0.5], ["Mo", "1a", 0, 0, 0], ["As", "2d", "1/3", "2/3", 0.5]], "relaxed_in": "r²SCAN", "starting_structure": "a guess, made by putting other elements into another crystal's structure, and relaxing or resizing it with learned potentials"}, "values": {"plasma_frequency_eV": 1.04, "rms_fermi_velocity_1e5_m_per_s": 1.45, "resistivity_times_mean_free_path_1e-16_ohm_m2": 72.1, "lowest_plasma_frequency_eV": 0.86, "highest_plasma_frequency_eV": 1.12, "resistivity_times_mean_free_path_along_best_axis_1e-16_ohm_m2": 61.7, "resistivity_times_mean_free_path_along_worst_axis_1e-16_ohm_m2": 109}, "ground_state": {"method": "r²SCAN", "program": "dft", "energy_above_hull_meV_per_atom": 0, "magnetic_order": "none"}, "notes_on_the_results": {"notes": ["The plasma frequency is 1.12 eV in the ab plane and 0.86 along c, with a root mean square of 1.04. On their own k-mesh, these sums have 0.40 states per eV and atom at the Fermi level.", "The resistivity times λ is 61.7 × 10⁻¹⁶ Ω m² in the ab plane and 109 along c, with a harmonic mean of 72.1."]}, "run_times": {"this_property": ["r²SCAN single point with band energies (9 atoms, 360 k-points, bands at 56 k-points): 30 s on 4 vCPUs (AMD EPYC).", "r²SCAN single point with band energies, 4 runs (9 atoms, 360 k-points): from 15 s (bands at 108 k-points) to 21 s (bands at 320 k-points) on 16 vCPUs (AMD EPYC), summing to 73 s.", "BoltzTraP2, band interpolation and Boltzmann transport, 3 runs (9 atoms, 5 bands): from 4 s (56 irreducible k-points) to 5 s (252 irreducible k-points) on 4 vCPUs (AMD EPYC), summing to 14 s.", "Together these used 22 vCPU-minutes."]}}